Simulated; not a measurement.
{"formula": "Nb3As2", "space_group": "P4/m", "property": "plasma frequency and Fermi velocity", "method": {"name": "r²SCAN", "program": "The DFT code and BoltzTraP2 26.3.1", "known_error": "In our tests on 28 metals, its plasma frequencies missed the measured ones by 13% in the median and were mostly too high, most of all in the magnets Fe and FeSn, at 1.7 and 2.6 times the measured."}, "notes": ["BoltzTraP2 interpolated the bands from 638 irreducible k-points. The sums over the Fermi surface are at 300 K, without spin–orbit coupling. The plasma frequency is Drude's, unscreened. All electrons are taken to have one mean free path λ, which isn't calculated. Correlations that make electrons heavier are left out."], "structure": {"cell": {"a": 9.953, "c": 3.483}, "sites": [["Nb", "1a", 0, 0, 0], ["Nb", "1d", 0.5, 0.5, 0.5], ["Nb", "2e", 0, 0.5, 0], ["Nb", "4j", 0.3237, 0.3531, 0], ["Nb", "4k", 0.1042, 0.7806, 0.5], ["As", "4j", 0.0872, 0.2544, 0], ["As", "4k", 0.2118, 0.5266, 0.5]], "relaxed_in": "r²SCAN", "starting_structure": "a guess, made by putting other elements into another crystal's structure, and relaxing or resizing it with learned potentials"}, "values": {"plasma_frequency_eV": 2.69, "rms_fermi_velocity_1e5_m_per_s": 3.0, "resistivity_times_mean_free_path_1e-16_ohm_m2": 22.5, "lowest_plasma_frequency_eV": 2.33, "highest_plasma_frequency_eV": 2.86, "resistivity_times_mean_free_path_along_best_axis_1e-16_ohm_m2": 21.2, "resistivity_times_mean_free_path_along_worst_axis_1e-16_ohm_m2": 25.6}, "ground_state": {"method": "r²SCAN", "program": "dft", "energy_above_hull_meV_per_atom": 27, "magnetic_order": "none"}, "notes_on_the_results": {"notes": ["The plasma frequency is 2.86 eV in the ab plane and 2.33 along c, with a root mean square of 2.69. On their own k-mesh, these sums have 0.53 states per eV and atom at the Fermi level.", "The resistivity times λ is 21.2 × 10⁻¹⁶ Ω m² in the ab plane and 25.6 along c, with a harmonic mean of 22.5."]}, "run_times": {"this_property": ["r²SCAN single point with band energies, 7 runs (20 atoms, 126 k-points): from 7 s (bands at 40 k-points) to 97 s (bands at 320 k-points) on 16 vCPUs, summing to 6.4 min.", "BoltzTraP2, band interpolation and Boltzmann transport, 4 runs (20 atoms): from 2 s (10 bands, 40 irreducible k-points) to 5 s (11 bands, 638 irreducible k-points) on 4 vCPUs (Intel Xeon), summing to 13 s.", "Together these used 1.7 vCPU-hours."]}}